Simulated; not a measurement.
{"series": "Adsorption of RuCp2 on monoclinic ZrO₂(001)", "what_changes": "how the surface is ended", "about": "These values are gathered from the members' own records, and the series may have further members that aren't given here. A pair of members is compared in the methods that have both. The methods disagree on it if two put it in opposite orders, each by more than any stated margin, and it's otherwise too close to tell if one is within that margin. Signs are counted likewise. A percentage is null where the mean size is within the margin. Agreement between methods doesn't show that they're right.", "quantities": [{"quantity": "adsorption energy, in eV", "methods_and_checks": ["Plane-wave PAW DFT, with one adsorbate in a periodic slab's cell. A learned potential proposed the poses, r²SCAN+rVV10 relaxed the best, and the other functionals took its lowest structure, which they relaxed again on metals and left as it was elsewhere, so another form may be lower in them. Each value is for the lowest structure found in which the adsorbate stays whole, counted from the clean slab and the free adsorbate, and is negative for binding. A member that reacted in every start, or in effect in its lowest structure, is missing. Reactions weren't searched for and no barrier was calculated, so a member with no remark on a lower product may be only metastable too. Members can also differ in their cell, as each one's coverage shows, and unlike surfaces in their slab's thickness and in how fully they're ended."], "members": [{"member": "bare monoclinic ZrO₂(001)", "note": "0.9 per nm²; C bonded to the surface's Zr at 2.74 Å, with 1 Zr–O bond of the slab opened; counted from a metastable form of the clean slab; its class is unchecked against measurements", "r²SCAN+rVV10": -1.29, "rev-vdW-DF2": -0.94, "RPBE-D3": -0.89, "HSE06-D3": -1.55, "ωB97M-V": -1.38}, {"member": "fluorinated monoclinic ZrO₂(001), with 7.5 bridging F per nm²", "note": "0.9 per nm²; C bonded to the surface's Zr at 2.86 Å; its class is unchecked against measurements", "r²SCAN+rVV10": -0.76, "rev-vdW-DF2": -0.57, "RPBE-D3": -0.59, "HSE06-D3": -0.84, "ωB97M-V": -0.8}, {"member": "hydroxylated monoclinic ZrO₂(001), with 7.5 bridging OH per nm²", "note": "0.9 per nm²; no bond to the surface; its class is unchecked against measurements", "r²SCAN+rVV10": -0.73, "rev-vdW-DF2": -0.59, "RPBE-D3": -0.73, "HSE06-D3": -0.87, "ωB97M-V": -0.79}], "agreement": {"margin": 0.05, "all methods": {"on_each_member's_sign": {"agree": 3, "disagree": 0}, "on_each_pair's_order": {"agree": 2, "disagree": 0, "too_close_to_tell": 1}}, "rev-vdW-DF2 against r²SCAN+rVV10": {"on_each_member's_sign": {"agree": 3, "disagree": 0}, "on_each_pair's_order": {"agree": 2, "disagree": 0, "too_close_to_tell": 1}, "mean_difference": 0.227, "mean_absolute_difference_as_percent_of_the_mean_size": 24.5, "mean_absolute_difference_in_changes_between_members_as_percent_of_their_mean_size": 37.5}, "RPBE-D3 against r²SCAN+rVV10": {"on_each_member's_sign": {"agree": 3, "disagree": 0}, "on_each_pair's_order": {"agree": 2, "disagree": 0, "too_close_to_tell": 1}, "mean_difference": 0.19, "mean_absolute_difference_as_percent_of_the_mean_size": 20.5, "mean_absolute_difference_in_changes_between_members_as_percent_of_their_mean_size": 71.4}, "HSE06-D3 against r²SCAN+rVV10": {"on_each_member's_sign": {"agree": 3, "disagree": 0}, "on_each_pair's_order": {"agree": 2, "disagree": 0, "too_close_to_tell": 1}, "mean_difference": -0.16, "mean_absolute_difference_as_percent_of_the_mean_size": 17.3, "mean_absolute_difference_in_changes_between_members_as_percent_of_their_mean_size": 32.1}, "ωB97M-V against r²SCAN+rVV10": {"on_each_member's_sign": {"agree": 3, "disagree": 0}, "on_each_pair's_order": {"agree": 2, "disagree": 0, "too_close_to_tell": 1}, "mean_difference": -0.0633, "mean_absolute_difference_as_percent_of_the_mean_size": 6.8, "mean_absolute_difference_in_changes_between_members_as_percent_of_their_mean_size": 8.9}}}]}